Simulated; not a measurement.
{"formula": "Fr3Ca2H7", "space_group": "I4/mmm", "property": "band gap", "method": {"name": "HSE06, without phonons or spin–orbit coupling, but for the values that name the coupling", "program": "dft", "known_error": "In our tests on 150 semiconductors to which it gave 1 to 4 eV, HSE06 missed the measured gap by 0.3 eV on average, and was up to about 1 eV too narrow in ionic ones."}, "notes": ["The change that spin–orbit coupling makes to the gap is from HSE06 made self-consistent with it.", "Coordinates of k are in the reciprocal axes of the conventional cell.", "The remaining notes are on the crystal's structure and ground state.", "Nearly all the compounds of Fr from which the hull is built are copies of like elements' compounds, so a missing competing phase is likelier than usual."], "structure": {"cell": {"a": 4.635, "c": 25.141}, "sites": [["Fr", "2a", 0, 0, 0], ["Fr", "4e", 0, 0, 0.1867], ["Ca", "4e", 0, 0, 0.4073], ["H", "2b", 0, 0, 0.5], ["H", "4e", 0, 0, 0.3165], ["H", "8g", 0, 0.5, 0.0936]], "relaxed_in": "r²SCAN", "starting_structure": "a guess, made by putting other elements into another crystal's structure, with its cell estimated from like compounds, by learned potentials and a fit to DFT's volumes"}, "values": {"band_gap_eV": 3.75, "gap_type": "direct", "valence_top_at": "zone-boundary point k = (0.5, 0, 0.5)", "conduction_bottom_at": "zone-boundary point k = (0.5, 0, 0.5)", "least_direct_gap_eV": 3.75, "band_gap_with_spin_orbit_eV": 3.7, "least_direct_gap_with_spin_orbit_eV": 3.7}, "ground_state": {"method": "r²SCAN", "program": "dft", "energy_above_hull_meV_per_atom": 5, "band_gap_eV": 3.17, "band_gap_with_spin_orbit_eV": 3.14, "magnetic_order": "none"}, "run_times": {"this_property": ["HSE06 single point with band energies, 2 runs (12 atoms, 25 k-points): 5 s (bands at 1 k-point) and 10 s (bands at 4 k-points) on 16 vCPUs (AMD EPYC).", "HSE06+SOC single point with band energies (12 atoms, 25 k-points, bands at 1 k-point): 6.3 min on 32 vCPUs (Intel Xeon).", "Together these used 3.4 vCPU-hours."]}}